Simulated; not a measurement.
{"series": "Paramagnetic pairs with Ge on a site of Ga in β-Ga₂O₃, at the charge 0", "what_changes": "its partner (a small v is a vacancy)", "about": "These values are gathered from the members' own records, and the series may have further members that aren't given here. A pair of members is compared in the methods that have both. The methods disagree on it if two put it in opposite orders, each by more than any stated margin, and it's otherwise too close to tell if one is within that margin. Signs are counted likewise. A percentage is null where the mean size is within the margin. Agreement between methods doesn't show that they're right.", "quantities": [{"quantity": "the principal hyperfine coupling of ⁶⁹Ga, for the shell and along the axis where it's largest in HSE06, in MHz", "methods_and_checks": ["These are calculated by DFT in VASP, in HSE06, a dielectric-dependent PBE0, r²SCAN and PBEsol, all at HSE06's static structure, with no spin–orbit coupling. Even in the hybrids, a small isotropic part can be off by tens of per cent or more for that reason, as each record's tests on radicals show. Each cell has one k-point. For the same spin density a coupling goes as 1/S. Against measured couplings, HSE06's median error in size was 7% for nuclei other than transition-metal guests' own, which passed our check, and 39% for those, which missed it: d³ and d⁵ ions were too small, and the d⁷ and d⁸ ions of Co, Ni and Cu too large."], "members": [{"member": "C_O, S = 1/2", "note": "on site 1 of Ga's 2 kinds (4 O at a mean 1.84 Å in the crystal) and site 3 of O's 3 kinds (3 Ga at a mean 1.87 Å in the crystal)", "HSE06": -197.0, "DD-PBE0": -199.0, "r²SCAN": -212.0, "PBEsol": -175.0}, {"member": "Fe_Ga, S = 2", "note": "on site 1 of Ga's 2 kinds (4 O at a mean 1.84 Å in the crystal) and site 2 of Ga's 2 kinds (6 O at a mean 2.00 Å in the crystal). In PBEsol this coupling differs between the one k-point and a mesh by 22% of the larger.", "HSE06": 10.8, "DD-PBE0": 10.5, "r²SCAN": 13.4, "PBEsol": 12.2}, {"member": "O_i, S = 1/2", "note": "on site 1 of Ga's 2 kinds (4 O at a mean 1.84 Å in the crystal); never the lowest charge", "HSE06": -54.6, "DD-PBE0": -54.7, "r²SCAN": -57.1, "PBEsol": -47.1}, {"member": "v_Ga, S = 1", "note": "on site 1 of Ga's 2 kinds (4 O at a mean 1.84 Å in the crystal) and site 1 of Ga's 2 kinds (4 O at a mean 1.84 Å in the crystal)", "HSE06": -43.3, "DD-PBE0": -43.0, "r²SCAN": -46.1, "PBEsol": -47.9}], "agreement": {"margin": 1.0, "all methods": {"on_each_member's_sign": {"agree": 4, "disagree": 0}, "on_each_pair's_order": {"agree": 5, "disagree": 0, "too_close_to_tell": 1}}, "DD-PBE0 against HSE06": {"on_each_member's_sign": {"agree": 4, "disagree": 0}, "on_each_pair's_order": {"agree": 6, "disagree": 0}, "mean_difference": -0.525, "mean_absolute_difference_as_percent_of_the_mean_size": 0.9, "mean_absolute_difference_in_changes_between_members_as_percent_of_their_mean_size": 1.1}, "r²SCAN against HSE06": {"on_each_member's_sign": {"agree": 4, "disagree": 0}, "on_each_pair's_order": {"agree": 6, "disagree": 0}, "mean_difference": -4.43, "mean_absolute_difference_as_percent_of_the_mean_size": 7.5, "mean_absolute_difference_in_changes_between_members_as_percent_of_their_mean_size": 8.4}, "PBEsol against HSE06": {"on_each_member's_sign": {"agree": 4, "disagree": 0}, "on_each_pair's_order": {"agree": 5, "disagree": 0, "too_close_to_tell": 1}, "mean_difference": 6.57, "mean_absolute_difference_as_percent_of_the_mean_size": 11.6, "mean_absolute_difference_in_changes_between_members_as_percent_of_their_mean_size": 13.5}}}, {"quantity": "the principal hyperfine coupling of ¹⁷O, for the shell and along the axis where it's largest in HSE06, in MHz", "methods_and_checks": ["These are calculated by DFT in VASP, in HSE06, a dielectric-dependent PBE0, r²SCAN and PBEsol, all at HSE06's static structure, with no spin–orbit coupling. Even in the hybrids, a small isotropic part can be off by tens of per cent or more for that reason, as each record's tests on radicals show. Each cell has one k-point. For the same spin density a coupling goes as 1/S. Against measured couplings, HSE06's median error in size was 7% for nuclei other than transition-metal guests' own, which passed our check, and 39% for those, which missed it: d³ and d⁵ ions were too small, and the d⁷ and d⁸ ions of Co, Ni and Cu too large."], "members": [{"member": "C_O, S = 1/2", "note": "on site 1 of Ga's 2 kinds (4 O at a mean 1.84 Å in the crystal) and site 3 of O's 3 kinds (3 Ga at a mean 1.87 Å in the crystal)", "HSE06": -43.8, "DD-PBE0": -43.8, "r²SCAN": -47.6, "PBEsol": -46.4}, {"member": "Fe_Ga, S = 2", "note": "on site 1 of Ga's 2 kinds (4 O at a mean 1.84 Å in the crystal) and site 2 of Ga's 2 kinds (6 O at a mean 2.00 Å in the crystal)", "HSE06": -15.6, "DD-PBE0": -15.5, "r²SCAN": -19.0, "PBEsol": -17.9}, {"member": "O_i, S = 1/2", "note": "on site 1 of Ga's 2 kinds (4 O at a mean 1.84 Å in the crystal); never the lowest charge", "HSE06": -310.0, "DD-PBE0": -312.0, "r²SCAN": -328.0, "PBEsol": -254.0}, {"member": "v_Ga, S = 1", "note": "on site 1 of Ga's 2 kinds (4 O at a mean 1.84 Å in the crystal) and site 1 of Ga's 2 kinds (4 O at a mean 1.84 Å in the crystal)", "HSE06": -159.0, "DD-PBE0": -160.0, "r²SCAN": -183.0, "PBEsol": -127.0}], "agreement": {"margin": 1.0, "all methods": {"on_each_member's_sign": {"agree": 4, "disagree": 0}, "on_each_pair's_order": {"agree": 6, "disagree": 0}}, "DD-PBE0 against HSE06": {"on_each_member's_sign": {"agree": 4, "disagree": 0}, "on_each_pair's_order": {"agree": 6, "disagree": 0}, "mean_difference": -0.725, "mean_absolute_difference_as_percent_of_the_mean_size": 0.6, "mean_absolute_difference_in_changes_between_members_as_percent_of_their_mean_size": 0.7}, "r²SCAN against HSE06": {"on_each_member's_sign": {"agree": 4, "disagree": 0}, "on_each_pair's_order": {"agree": 6, "disagree": 0}, "mean_difference": -12.3, "mean_absolute_difference_as_percent_of_the_mean_size": 9.3, "mean_absolute_difference_in_changes_between_members_as_percent_of_their_mean_size": 7.6}, "PBEsol against HSE06": {"on_each_member's_sign": {"agree": 4, "disagree": 0}, "on_each_pair's_order": {"agree": 6, "disagree": 0}, "mean_difference": 20.8, "mean_absolute_difference_as_percent_of_the_mean_size": 17.6, "mean_absolute_difference_in_changes_between_members_as_percent_of_their_mean_size": 21.0}}}]}